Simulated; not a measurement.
{"formula": "La3O2N", "space_group": "Fddd", "property": "relaxed structure and formation energy", "method": {"name": "r²SCAN", "program": "dft", "known_error": "On oxides and halides in our tests, it missed measured formation enthalpies by 0.07 eV per atom and volumes by 1% on average. Its competing phases and elements may have used any of our builds. Put on one zero, their energies agreed within 0.13 meV per atom in nine of ten, but about one magnetic run in fifty ended in another state."}, "notes": ["A learned potential took the relaxation's first steps, and DFT finished it. No distortion of lower symmetry was looked for, except any that an order of spins or orbitals brings, so the crystal may be unstable against one.", "The hull is built from a list of measured and predicted phases of these elements, in the same method. Most of those were relaxed by a learned potential and then loosely by DFT, which in a few left the potential's cell as it was.", "The states at the Fermi level are averaged over about 0.1 eV.", "A label such as La1 counts that element's sites, in the structure's order.", "The formation energy is relative to double hcp La, O₂ molecules and N₂ molecules."], "caution": "Some of these results are doubtful; see the notes after them.", "structure": {"origin_choice": 2, "cell": {"a": 7.339, "b": 10.393, "c": 22.061}, "sites": [["La", "16e", 0.3713, 0.125, 0.125], ["La", "32h", 0.1232, 0.3728, 0.2091], ["O", "16g", 0.125, 0.125, 0.3735], ["O", "16g", 0.125, 0.125, 0.5401], ["N", "16g", 0.125, 0.125, 0.0419]], "relaxed_in": "r²SCAN", "before_relaxation": {"source": "a guess, made by putting other elements into another crystal's structure, and relaxing or resizing it with learned potentials", "space_group": "Fddd", "origin_choice": 2, "cell": {"a": 7.331, "b": 10.381, "c": 22.022}, "sites": [["La", "16e", 0.3707, 0.125, 0.125], ["La", "32h", 0.123, 0.3726, 0.2092], ["O", "16g", 0.125, 0.125, 0.3736], ["O", "16g", 0.125, 0.125, 0.5404], ["N", "16g", 0.125, 0.125, 0.0419]]}}, "values": {"formation_energy_eV_per_atom": -2.613, "energy_above_hull_meV_per_atom": 0, "cohesive_energy_eV_per_atom": 6.32, "band_gap_eV": 0.0, "states_at_fermi_level_per_eV_per_atom": 0.34, "unenhanced_sommerfeld_coefficient_mJ_per_K2_per_mol_of_atoms": 0.79, "density_g_per_cm3": 7.31, "volume_Å3_per_atom": 17.53, "magnetic_order": "none", "dimensions_of_bonding": 3, "is_polar": false, "nearest_neighbours_Å": {"La–N": 2.57, "La–O": 2.57}, "neighbours": {"La1": "2 N at 2.57 Å and 4 O (2 at 2.60 and 2 at 2.64 Å) [LaN₂O₄ octahedron]", "La2": "4 O at 2.57 to 2.64 Å and 2 N at 2.58 Å [LaO₄N₂ octahedron]", "O1": "6 La (2 at 2.58, 2 at 2.60 and 2 at 2.64 Å)", "O2": "6 La (2 at 2.57, 2 at 2.62 and 2 at 2.64 Å)", "N": "6 La (2 at 2.57 and 4 at 2.58 Å)"}, "shortest_distances_of_other_pairs_Å": {"La–La": 3.61}, "lowest_mixture_of_other_formulas": [{"formula": "La8O5N3", "space_group": "R-3m", "share_of_atoms": 0.8, "formation_energy_eV_per_atom": -2.553, "structure_is_by_analogy": true}, {"formula": "La6O5N", "space_group": "C2/m", "share_of_atoms": 0.2, "formation_energy_eV_per_atom": -2.839, "structure_is_by_analogy": true}], "energy_above_that_mixture_meV_per_atom": -3}, "notes_on_the_results": {"notes": ["Through its 4 O and 2 N, each La shares edges with 12 La, and corners with 6 La (La–N/O–La 179°).", "Learned potentials relaxed some other structures of this formula and put them higher, and DFT didn't calculate them, so one may still be lower. The nearest is in space group Pnma, and is estimated to lie about 10 meV per atom higher.", "The relaxed crystal is itself among the listed phases, one built by analogy with a form of Ce₃O₂N.", "No lower state came from starting with parallel spins."]}, "run_times": {"relaxation_and_ground_state": ["The learned potential PET-MAD, first guess at the structure, which DFT may not use (24 atoms): 11 s on 4 vCPUs (AMD EPYC).", "r²SCAN single point (24 atoms, 24 k-points, spin-polarised): 27 s on 4 vCPUs (AMD EPYC).", "r²SCAN single point, 4 runs (24 atoms): from 10 s to 15 s (both of those: 96 k-points, spin-polarised, light settings) on 16 vCPUs (AMD EPYC), summing to 47 s.", "r²SCAN relaxation, 2 runs (24 atoms): 20 s (96 k-points, 4 steps) and 34 s (240 k-points, 3 steps) on 16 vCPUs (AMD EPYC).", "r²SCAN single point with band energies (24 atoms, 135 k-points, bands at 120 k-points): 44 s on 16 vCPUs (AMD EPYC).", "Together these used 41 vCPU-minutes."]}}